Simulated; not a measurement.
{"formula": "Nb4SiSe8", "space_group": "R3m", "property": "effective masses", "method": {"name": "r²SCAN without spin–orbit coupling or phonons, as the bare bands' conductivity masses, averaged over each edge's carriers at 300 K", "program": "The DFT code and BoltzTraP2 26.3.1", "known_error": "We have no test on magnets or on bands as narrow as its holes', whose masses depend strongly on the functional, and whose real carriers often hop as small polarons."}, "notes": ["A carrier's mass is the harmonic mean over directions.", "The distance to the next band is the least at one k-point, among the states within 0.1 eV of the edge.", "The moments are held in their order, which a real crystal may have lost at 300 K. Another order, even of nearly the same energy, can halve or double a heavy mass.", "The remaining notes are on the crystal's structure and ground state.", "r²SCAN can choose the wrong magnetic order, or give one to a crystal that really has none."], "caution": "Some of these results are doubtful; see the notes after them.", "structure": {"cell": {"a": 7.468, "c": 17.825}, "sites": [["Nb", "3a", 0, 0, 0], ["Nb", "9b", 0.1397, 0.8603, 0.8764], ["Si", "3a", 0, 0, 0.4119], ["Se", "3a", 0, 0, 0.2792], ["Se", "3a", 0, 0, 0.776], ["Se", "9b", 0.1496, 0.8504, 0.6163], ["Se", "9b", 0.1591, 0.8409, 0.116]], "relaxed_in": "r²SCAN", "starting_structure": "a guess, made by putting other elements into a structure that a learned potential had relaxed, and scaling its cell"}, "values": {"electron_mass_mₑ": 0.97, "electron_masses_by_direction_mₑ": {"in the ab plane": 0.93, "along c": 1.1}, "electron_density_of_states_mass_mₑ": 1.8, "effective_density_of_conduction_states_at_300_K_per_cm3": 6e+19, "distance_to_the_next_conduction_band_of_its_spin_eV": 0.31, "hole_mass_mₑ": 5.1, "hole_masses_by_direction_mₑ": {"in the ab plane": 3.5, "along c": 48}, "hole_density_of_states_mass_mₑ": 8.2, "effective_density_of_valence_states_at_300_K_per_cm3": 5.8e+20, "distance_to_the_next_valence_band_of_its_spin_eV": 0.1}, "ground_state": {"method": "r²SCAN", "program": "dft", "energy_above_hull_meV_per_atom": 62, "magnetic_order": "antiferromagnetic"}, "notes_on_the_results": {"notes": ["The gap of these bands, 0.35 eV, is well under HSE06's, 0.84, but HSE06 can overstate the gaps of such compounds, so either may be the nearer.", "The real crystal may be a metal, without these band edges.", "The magnetic cell is twice as large as the crystal's primitive cell. That folds the bands, so the next band can be the same one, brought from another wavevector.", "The remaining notes are on the crystal's structure and ground state.", "The crystal's relaxation began in space group F-43m with 13 atoms in the primitive cell, and didn't keep that symmetry.", "Without a U, the gap in r²SCAN of a compound with moments on an open d shell can be several times too narrow."]}, "run_times": {"this_property": ["r²SCAN single point with band energies, 5 runs (26 atoms, 108 k-points, spin-polarised): from 35 s (bands at 16 k-points) to 7.6 min (bands at 320 k-points) on 16 vCPUs (AMD EPYC), summing to 24 min.", "BoltzTraP2, band interpolation and Boltzmann transport (26 atoms, 18 bands, 355 irreducible k-points): 7 s on 4 vCPUs (AMD EPYC).", "Together these used 6.4 vCPU-hours."]}}